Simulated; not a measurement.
{"property": "segregation of a dopant, solute or vacancy to a planar fault", "host": "Cu", "host_structure": "fcc", "fault": "top of the slip by 1/2[1 -1 0] on (1 1 0)", "guest": "As on a site of Cu", "series": ["Guests on sites of Cu at the top of the slip by 1/2[1 -1 0] on (1 1 0) in fcc Cu"], "definition": "A segregation energy is that of the cell with the guest at a site, less that with it at the reference, 10.8 Å from the fault's middle. A negative one means that the fault binds the guest. The crystal has slipped by 0.50 of the vector, where its energy is highest, so a negative one lowers the barrier to slip.", "method": "r²SCAN, with plane waves and PAW, in a fixed periodic cell of 136 sites, in which the faults lie 22 Å apart and the guest 8.8 Å from its images. The learned potential PET-MAD, which knows no charge, relaxed 15 starts, with the guest or its neighbours pushed off each site. r²SCAN relaxed every atom, from each ideal site, keeping each start's symmetry, with each atomic plane's centre held sideways. The plane waves faded out smoothly about a cutoff of 450 eV, with Gaussian smearing of 0.2 eV, and energies are taken to zero width. It was relaxed on 4×4×1 k-points, and its energy is on 7×7×2. The DFT code's search for lower electronic states ran on each final structure, on the coarser mesh, and included magnetic ones. PBEsol and RPBE repeated the main sites as single points on r²SCAN's structures, at 360 and 360 eV. The structures were scaled by 0.997 for PBEsol and 1.027 for RPBE, which brings the pure host to that functional's own volume. There is no spin–orbit coupling, and no vibration or temperature. Neighbours are listed out to 3.08 Å, or to 1.22 times the nearest one's distance if that is more.", "known_errors": "These segregation energies haven't been checked against measurements. Wider or longer cells, or denser k-meshes, moved the energies of ten substitutional solutes in nonmagnetic elemental metals by 0.005 eV (5%) on average, and at most by 0.02. Larger cells weren't tried in compounds. A search with three times the starts and no symmetry changed one of 13 cases drawn at random, none of them an interstitial, by over 0.01 eV. That was Ni in TiN, by 0.06, which can leave its site in several directions. A metal's expansion is an estimate, corrected by the finer mesh's stress and a guessed stiffness, and can differ by 0.05 Å from its relaxed structure's.", "segregation_energy_on_the_site_nearest_the_fault's_middle_eV": {"r2SCAN": -0.404, "PBEsol": -0.398, "RPBE": -0.36}, "agreement": "The methods agree on the sign. They span 0.044, or 11% of their mean size.", "sites": [{"height_ang": -0.75, "segregation_energy_eV": {"r2SCAN": -0.404, "PBEsol": -0.398, "RPBE": -0.36}, "r2SCAN": {"without_the_guest": {"neighbours_ang": "2 Cu at 2.328, 1 Cu at 2.465, 4 Cu at 2.476, 2 Cu at 2.528, 2 Cu at 2.932", "bader_charge_e": -0.02}, "neighbours_ang": "2 Cu at 2.357, 1 Cu at 2.454, 4 Cu at 2.469, 2 Cu at 2.591", "move_off_the_site_ang": 0.09, "bader_charge_e": -0.35, "segregation_on_the_coarser_mesh_eV": -0.433}}, {"height_ang": -1.9, "segregation_energy_eV": {"r2SCAN": -0.13, "PBEsol": -0.134, "RPBE": -0.107}, "r2SCAN": {"without_the_guest": {"neighbours_ang": "4 Cu at 2.476, 2 Cu at 2.528, 4 Cu at 2.551, 1 Cu at 2.557, 2 Cu at 2.932", "bader_charge_e": 0.01}, "neighbours_ang": "4 Cu at 2.500, 1 Cu at 2.564, 4 Cu at 2.576, 2 Cu at 2.580, 2 Cu at 3.041", "move_off_the_site_ang": 0.03, "bader_charge_e": -0.36, "segregation_on_the_coarser_mesh_eV": -0.17}}, {"height_ang": -3.21, "segregation_energy_eV": {"r2SCAN": -0.053}, "r2SCAN": {"without_the_guest": {"neighbours_ang": "1 Cu at 2.465, 1 Cu at 2.514, 4 Cu at 2.520, 2 Cu at 2.528, 4 Cu at 2.551", "bader_charge_e": 0.0}, "neighbours_ang": "1 Cu at 2.503, 6 Cu at 2.561, 1 Cu at 2.579, 4 Cu at 2.585", "move_off_the_site_ang": 0.02, "bader_charge_e": -0.37, "segregation_on_the_coarser_mesh_eV": -0.09}}, {"height_ang": -9.52, "segregation_energy_eV": {"r2SCAN": -0.014}, "r2SCAN": {"without_the_guest": {"neighbours_ang": "12 Cu at 2.529", "bader_charge_e": 0.0}, "neighbours_ang": "10 Cu at 2.564, 1 Cu at 2.572, 1 Cu at 2.577", "move_off_the_site_ang": 0.0, "bader_charge_e": -0.37, "segregation_on_the_coarser_mesh_eV": -0.032}}, {"height_ang": 10.78, "role": "the reference", "stands_at_eV": 0.0, "r2SCAN": {"without_the_guest": {"neighbours_ang": "12 Cu at 2.529", "bader_charge_e": 0.0}, "neighbours_ang": "10 Cu at 2.565, 2 Cu at 2.573", "move_off_the_site_ang": 0.0, "bader_charge_e": -0.37}}], "relaxation_volume_at_the_reference_from_the_cell's_pressure_r2SCAN_ang3": 4.9, "clean_fault_r2SCAN": {"energy_mJ_per_m2": 772, "expansion_along_the_normal_ang": 0.07, "volume_for_each_site_ang3": 11.47}, "perfect_crystal_r2SCAN": {"space_group": "Fm-3m (225)", "unstrained_cell_to_which_the_indices_refer": {"a_ang": 3.576, "b_ang": 3.576, "c_ang": 3.576, "alpha": 90.0, "beta": 90.0, "gamma": 90.0}, "bulk_modulus_at_fixed_shape_and_sites_GPa": 162}, "structures_r2SCAN": {"about": "The atoms are those nearest the guest, in Å from it, with z along the fault's normal.", "cell_ang": [[5.057, -7.151, 0.0], [5.057, 7.151, 0.0], [0.0, -1.788, 21.56]], "at_a_height_of_-0.75_ang": ["As 0.000 0.000 0.000", "Cu 0.000 -1.728 1.602", "Cu 0.000 1.727 1.604", "Cu 0.000 -0.005 -2.454", "Cu 1.293 1.795 -1.093", "Cu -1.293 1.795 -1.093", "Cu -1.292 -1.801 -1.091", "Cu 1.292 -1.801 -1.091", "Cu 2.589 -0.003 0.094", "Cu -2.589 -0.003 0.094", "Cu 1.296 0.000 2.831", "Cu -1.296 0.000 2.831", "Cu 2.549 -0.003 -2.392", "Cu -2.549 -0.003 -2.392", "Cu 2.554 1.787 1.607", "Cu -2.554 1.787 1.607", "Cu -2.552 -1.791 1.608", "Cu 2.552 -1.791 1.608", "Cu 0.000 3.554 0.111", "Cu 0.000 -3.560 0.117", "Cu 1.271 1.792 -3.641", "Cu -1.271 1.792 -3.641", "Cu -1.271 -1.798 -3.641", "Cu 1.271 -1.798 -3.641", "Cu 0.000 3.558 -2.380", "Cu 0.000 -3.564 -2.377", "Cu 3.806 1.806 -1.067", "Cu -3.806 1.806 -1.067", "Cu -2.531 -3.578 0.103", "Cu 2.531 -3.578 0.103"], "at_the_reference": ["As 0.000 0.000 0.000", "Cu 2.563 0.000 0.000", "Cu -2.563 0.000 0.000", "Cu 1.282 -1.810 1.287", "Cu 1.282 1.810 -1.287", "Cu -1.282 -1.810 1.287", "Cu -1.282 1.810 -1.287", "Cu 1.281 -1.811 -1.289", "Cu 1.281 1.811 1.289", "Cu -1.281 -1.811 -1.289", "Cu -1.281 1.811 1.289", "Cu 0.000 -0.001 -2.573", "Cu 0.000 0.001 2.573", "Cu 0.000 3.593 -0.001", "Cu 0.000 -3.593 0.001", "Cu 2.542 0.000 -2.556", "Cu 2.542 0.000 2.556", "Cu -2.542 0.000 -2.556", "Cu -2.542 0.000 2.556", "Cu -2.528 -3.576 0.000", "Cu -2.528 3.576 0.000", "Cu 3.795 -1.790 1.271", "Cu 3.795 1.790 -1.271", "Cu -3.795 -1.790 1.271", "Cu -3.795 1.790 -1.271", "Cu 0.000 -3.576 2.542", "Cu 0.000 3.576 -2.542", "Cu 0.000 3.577 2.541", "Cu 0.000 -3.577 -2.541", "Cu 1.266 -1.790 3.810"]}, "run_times": ["r²SCAN relaxation of the perfect crystal, in the DFT code (1 atoms): 12 s on 8 vCPUs (AMD EPYC).", "r²SCAN single points of the perfect crystal, in the DFT code (17 atoms): 338 s on 8 vCPUs (AMD EPYC).", "r²SCAN relaxations and single points along a slip, in the DFT code (17 atoms): 1,095 s on 16 vCPUs (AMD EPYC).", "a search of a guest's sites and forms on the learned potential PET-MAD (136 atoms): 62 s on 16 vCPUs (AMD EPYC).", "r²SCAN runs of the wide cell without a guest, in the DFT code, 2 runs (136 atoms): 181 to 1,100 s each on 16 vCPUs (AMD EPYC, Intel Xeon).", "r²SCAN relaxation and single point of a guest at one site, in the DFT code, 5 runs (136 atoms): 1,171 to 3,018 s each on 16 vCPUs (AMD EPYC, Intel Xeon).", "PBEsol search for the perfect crystal's volume, in the DFT code (1 atoms): 4 s on 8 vCPUs (AMD EPYC).", "PBEsol single points on r²SCAN's structures, in the DFT code, 3 runs (136 atoms): 594 to 1,231 s each on 16 vCPUs (AMD EPYC, Intel Xeon).", "RPBE search for the perfect crystal's volume, in the DFT code (1 atoms): 6 s on 8 vCPUs (AMD EPYC).", "RPBE single points on r²SCAN's structures, in the DFT code, 3 runs (136 atoms): 633 to 1,109 s each on 16 vCPUs (AMD EPYC 9755, Intel Xeon 6975P-C)."]}